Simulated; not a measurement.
{"reaction": "Ni(EtCp)2 + AlCl3 → Ni(EtCp)Cl + Al(EtCp)Cl2", "what": "Exchange of ligands in the gas: EtCp on Ni changes places with Cl on the Al of AlCl3.", "abbreviations": {"EtCp": "ethylcyclopentadienyl, C7H9"}, "about": "One reaction of two uncharged molecules in the gas. The first is a precursor for atomic layer or chemical vapour deposition, a fragment of one or the product of its earlier exchanges, and the other a co-reactant, etchant, by-product or radical that it may meet. Such reactions run where doses overlap, and are only analogues of those on a surface. The reaction was listed by rule, so the same pair may react faster in another way, and its molecules may never have been made. Each is taken as a monomer, though some, such as BH3 and many of Al's, dimerise. Formulas show which atoms are joined, and no multiple bonds.", "method": {"program": "PySCF 2.15.1, in Gaussian basis sets with density fitting. Elements beyond Kr have scalar-relativistic core potentials, and lighter ones no relativity.", "search": "The learned potential OrbMol-v2 searched each molecule's shapes, conformers and spins. It sought the path from random guesses with the bonds half made, and by drawing the free molecules together, and followed each saddle down on both sides. Isomers of one complex are taken to interconvert freely.", "structures": "The lowest few forms of each molecule and the lowest path's saddles were relaxed in ωB97X-D3(BJ), in def2-TZVP with def2-SVP on C and H. So were that path's intermediates, and the reactants' complex and the deepest one where the potential binds them by over 34 kJ/mol, in one whole spin. That functional also gave the harmonic vibrations (by finite differences), the dipoles, the Mayer bond orders and the Hirshfeld charges, whose free atoms are spherical, spin-restricted Hartree–Fock ones.", "energies": "Single points on those structures in def2-TZVPD, with no counterpoise correction. ωB97M-V is the main method, and each molecule has the spin that is lowest in it. Open shells are unrestricted, and so is a singlet saddle, pair's complex or molecule with a partly filled d shell, where ωB97X-D3(BJ) finds that lower. Those states were tested for stability only in that functional, from which the others start. The d⁰ molecules of Cr, Ru and Os were tested too, unless a doubt says otherwise, but are taken as open shells only where all four functionals prefer that by 8 kJ/mol or more, since exact exchange favours it. Other singlet molecules are restricted and untested. r²SCAN has no exact exchange, and usually puts barriers too low. Spin–orbit coupling is left out, but for the levels of free O, OH and halogen atoms, which are from separate first-order PBE0 runs in our DFT code.", "thermal_terms": "Ideal gases at 1 bar, of rigid rotors with unscaled harmonic vibrations, each in one conformer. The entropy of modes under about 100 cm⁻¹ is damped by Grimme's formula. All the methods share these terms.", "rates": "Transition-state theory from the free reactants over each saddle, with Eckart's tunnelling. That is in series with their meeting, as hard spheres 5 Å across, and with the products' parting, by detailed balance with such a meeting (or for a single product, with its falling apart at kT/h). They're forward rates, in the limit of high pressure, with any complex in a steady state. An error of 10 kJ/mol changes one eightfold at 300 °C. The shared entropies' error can be tenfold too, and isn't in the spread."}, "known_errors": ["Against measurements on small molecules, ωB97M-V missed three of our five marks. Its reaction enthalpies are off by 7 kJ/mol on average (8%) in 27 cases with no transition metal, which passed, and by 20 (24%) in 14 with one, which missed. Its 16 rates of abstraction are off threefold on average, which passed. Its 12 other rates are off twentyfold, and their changes between like cases by 106%, which missed. The worst are its only two of transition metals: Ti(NMe2)4 with NH3 is ten million times too slow, for no known reason, and Fe(CO)4 with H2, which changes spin, 20,000 times too fast. Its 20 activation energies are off by 7 kJ/mol (42%), which missed. In that order CCSD(T), which lacks that Ti case, is off by 6%, 16%, elevenfold, eightfold and 21%. Four more cases have no calculated rate. Nearly all the rates are of silanes and germanes, and none is of Mo, W, Ru, Rh or Ir, nor of an exchange between centres, a silylation, an addition to an oxo or a transfer of O.", "In 47 random cases with a rate, most of them small, a separate search from other random starts gave one over ten times higher in 1 (2%), by 300,000 times, and over ten times lower in 2.", "DFT refines only the potential's lowest saddle for a stage, unless that fails. "], "molecules": {"Ni(EtCp)2": {"spin": "triplet", "other_spins_over_it_kJ_mol": {"singlet, as one determinant that mixes spins (⟨S²⟩ is 1.01 in ωB97M-V), so the pure spin's gap can be twice this": {"ωB97M-V": 42.8, "PW6B95-D3(BJ)": 38.4, "PBE0-D3(BJ)": 39.2, "r²SCAN-D4": 33.1}}, "reacting_bonds": ["Ni–C 2.18 Å, order 0.38; summed over that group's 5 donor atoms, 1.85"], "charges_e": ["Ni +0.22"], "dipole_D": 0.49, "symmetry_number": 1}, "AlCl3": {"spin": "singlet", "reacting_bonds": ["Al–Cl 2.07 Å, order 1.27"], "charges_e": ["Al +0.54"], "dipole_D": 0.0, "symmetry_number": 6}, "Ni(EtCp)Cl": {"spin": "triplet", "reacting_bonds": ["Ni–Cl 2.11 Å, order 0.99"], "charges_e": ["Ni +0.25"], "dipole_D": 4.1, "symmetry_number": 1}, "Al(EtCp)Cl2": {"spin": "singlet", "reacting_bonds": ["Al–C 2.18 Å, order 0.49; summed over that group's 5 donor atoms, 2.16"], "charges_e": ["Al +0.45"], "dipole_D": 4.37, "symmetry_number": 1}}, "reaction_enthalpy_at_298_K_kJ_mol": {"ωB97M-V": 52.3, "PW6B95-D3(BJ)": 44.4, "PBE0-D3(BJ)": 42.8, "r²SCAN-D4": 57.9, "range": "15.1 kJ/mol, 31% of their mean size", "signs": "agree"}, "of_which_zero_point_kJ_mol": 2.2, "reaction_entropy_at_298_K_J_mol_K": 25.8, "ωB97M-V_reaction_free_energy_at_1_bar_kJ_mol": {"100 °C": 42.9, "200 °C": 40.6, "300 °C": 38.5, "400 °C": 36.4}, "paths": [{"whole_spin": "triplet", "tries": 248, "path": "The lowest found. A lower one may exist.", "stages": [{"imaginary_mode_cm-1": "62i", "enthalpy_over_the_free_reactants_at_298_K_kJ_mol": {"ωB97M-V": -39.2, "PW6B95-D3(BJ)": -46.0, "PBE0-D3(BJ)": -46.0, "r²SCAN-D4": -40.4, "range": "6.8 kJ/mol, 16% of their mean size", "signs": "agree"}, "of_which_zero_point_kJ_mol": 3.4, "entropy_at_298_K_J_mol_K": -198.1, "parting": ["Ni–C 2.15 Å, order 0.40; summed over that group's 5 donor atoms, 1.08", "Al–Cl 2.14 Å, order 1.03"], "forming": ["Ni–Cl 3.09 Å, order 0.12", "Al–C 2.10 Å, order 0.62; summed over that group's 5 donor atoms, 0.71"], "charge_on_the_first_reactants_atoms_e": 0.33, "spin_on_them": 1.97, "structure_Å": "Ni 0.00 0.00 0.00; C 0.85 0.48 -3.82; H 1.33 0.87 -4.73; H 1.59 0.53 -3.00; H 0.60 -0.58 -4.00; C -0.39 1.30 -3.47; H -0.12 2.36 -3.37; H -1.12 1.24 -4.30; C -1.10 0.85 -2.22; C -1.19 -0.45 -1.73; H -0.75 -1.33 -2.20; C -2.10 -0.46 -0.59; H -2.42 -1.35 -0.04; C -2.56 0.83 -0.40; H -3.26 1.16 0.37; C -1.91 1.71 -1.37; H -2.47 2.54 -1.82; C 0.59 -3.79 -1.12; H 0.70 -4.38 -0.19; H 0.72 -4.48 -1.97; H -0.45 -3.42 -1.15; C 1.61 -2.66 -1.18; H 1.54 -2.14 -2.15; H 2.63 -3.08 -1.14; C 1.47 -1.64 -0.08; C 0.69 -1.75 1.11; H 0.04 -2.59 1.37; C 0.87 -0.57 1.89; H 0.39 -0.35 2.84; C 1.76 0.28 1.18; H 2.07 1.28 1.48; C 2.12 -0.37 -0.03; H 2.78 0.04 -0.80; Al -0.74 3.09 -0.31; Cl -0.76 2.45 1.73; Cl -1.65 4.98 -0.60; Cl 1.27 3.00 -1.02"}, {"no_barrier": "On the potential the free products can fall together into an intermediate with both the old and the new bonds with no barrier. ωB97X-D3(BJ) single points at 19 places on that approach, from -27 to -132 kJ/mol over those molecules in their lowest spins, show none over 4 kJ/mol, though one between two of them wouldn't show, and that functional and basis tend to bind more than ωB97M-V does."}], "lowest_complexes_found": [{"what": "the reactants' complex", "enthalpy_over_the_free_reactants_at_298_K_kJ_mol": {"ωB97M-V": -89.8, "PW6B95-D3(BJ)": -89.9, "PBE0-D3(BJ)": -93.8, "r²SCAN-D4": -90.8, "range": "4.0 kJ/mol, 4% of their mean size", "signs": "agree"}, "entropy_at_298_K_J_mol_K": -178.6, "parting": ["Ni–C 2.20 Å, order 0.37; summed over that group's 5 donor atoms, 1.61", "Al–Cl 2.11 Å, order 1.15"], "forming": ["Ni–Cl 5.09 Å, order 0.00", "Al–C 2.17 Å, order 0.46; summed over that group's 5 donor atoms, 0.58"], "charge_on_the_first_reactants_atoms_e": 0.37, "spin_on_them": 1.96}, {"what": "an intermediate with both the old and the new bonds", "enthalpy_over_the_free_reactants_at_298_K_kJ_mol": {"ωB97M-V": -67.2, "PW6B95-D3(BJ)": -67.1, "PBE0-D3(BJ)": -75.6, "r²SCAN-D4": -68.1, "range": "8.5 kJ/mol, 12% of their mean size", "signs": "agree"}, "entropy_at_298_K_J_mol_K": -178.4, "parting": ["Ni–C 2.34 Å, order 0.30; summed over that group's 5 donor atoms, 0.69", "Al–Cl 2.20 Å, order 0.78"], "forming": ["Ni–Cl 2.35 Å, order 0.49", "Al–C 2.04 Å, order 0.68; summed over that group's 5 donor atoms, 0.94"], "charge_on_the_first_reactants_atoms_e": 0.24, "spin_on_them": 1.93}]}], "rates": {"°C": [100, 200, 300, 400], "log10_rate_constant_cm3_per_molecule_and_s": {"ωB97M-V": [-15.6, -14.1, -13.4, -13.5], "PW6B95-D3(BJ)": [-14.5, -13.2, -12.7, -13.0], "PBE0-D3(BJ)": [-14.3, -13.0, -12.6, -13.0], "r²SCAN-D4": [-16.4, -14.7, -13.7, -13.5], "range": [2.1, 1.7, 1.1, 0.5]}, "ωB97M-V_log10_chance_per_collision": [-6.0, -4.5, -3.8, -4.0], "ωB97M-V_limited_at_300_°C_by": "a saddle", "ωB97M-V_tunnelling_factor_at_the_highest_saddle": [1.0, 1.0, 1.0, 1.0]}, "doubts": ["Some of these results are doubtful; see the notes after them."], "notes_on_the_results": {"doubts": ["Its highest saddle lies below the free reactants in electronic energy, where transition-state theory overstates the rate. No barrier was sought on the way into the complex before it."]}, "run_times": ["search over shapes, conformers and spins, with the learned potential OrbMol-v2 (33 atoms): 515 s on 16 vCPUs (AMD EPYC).", "ωB97X-D3(BJ) relaxations and vibrations, and single points in four functionals, in PySCF (33 atoms): 8,956 s on 16 vCPUs (Intel Xeon).", "search over shapes, conformers and spins, with the learned potential OrbMol-v2, 3 runs (4 to 19 atoms): 13 to 89 s each on 4 vCPUs (AMD EPYC, Intel Xeon).", "ωB97X-D3(BJ) relaxations and vibrations, and single points in four functionals, in PySCF (4 atoms): 68 s on 4 vCPUs (AMD EPYC).", "ωB97X-D3(BJ) relaxations and vibrations, and single points in four functionals, in PySCF, 2 runs (18 to 19 atoms): 1,912 to 3,202 s each on 8 vCPUs (AMD EPYC).", "search for a reaction's path, with the learned potential OrbMol-v2, 2 runs (37 atoms): 2,707 to 2,938 s each on 16 vCPUs (AMD EPYC).", "ωB97X-D3(BJ) saddle search and vibrations, and single points in four functionals, in PySCF (37 atoms): 18,559 s on 32 vCPUs (Intel Xeon).", "ωB97X-D3(BJ) single points along a path, in PySCF (37 atoms): 9,966 s on 32 vCPUs (AMD EPYC).", "ωB97X-D3(BJ) relaxation of a complex, its vibrations, and single points in four functionals, in PySCF, 2 runs (37 atoms): 18,555 to 19,527 s each on 32 vCPUs (AMD EPYC)."]}